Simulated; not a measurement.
{"formula": "Fr3Na2F5", "space_group": "I4/mmm", "property": "effective masses", "method": {"name": "r²SCAN without spin–orbit coupling or phonons, as the bare bands' conductivity masses, averaged over each edge's carriers at 300 K", "program": "The DFT code and BoltzTraP2 26.3.1", "known_error": "In our tests against HSE06 with spin–orbit coupling, r²SCAN's mean masses were 8% off for the electrons of 12 semiconductors and 13% off for the holes of nine, which were mostly too light."}, "notes": ["A carrier's mass is the harmonic mean over directions.", "The distance to the next band is the least at one k-point, among the states within 0.1 eV of the edge.", "Spin–orbit coupling on its heavy atoms can change the masses markedly.", "Values are capped at 50 mₑ. A heavier mass is only rough, and the interpolation's noise can make it far too light.", "Coordinates of k are in the reciprocal axes of the conventional cell.", "The remaining notes are on the crystal's structure and ground state.", "Nearly all the compounds of Fr from which the hull is built are copies of like elements' compounds, so a missing competing phase is likelier than usual.", "The gap of a halide in r²SCAN is typically 25 to 35% too narrow, by our tests.", "With spin–orbit coupling a gap in r²SCAN is usually too narrow, so it needn't be nearer the real one than the gap without."], "structure": {"cell": {"a": 4.346, "c": 23.596}, "sites": [["Fr", "2a", 0, 0, 0], ["Fr", "4e", 0, 0, 0.3682], ["Na", "4e", 0, 0, 0.2226], ["F", "2b", 0, 0, 0.5], ["F", "4d", 0, 0.5, 0.25], ["F", "4e", 0, 0, 0.1288]], "relaxed_in": "r²SCAN", "starting_structure": "a guess, made by putting other elements into another crystal's structure, with its cell estimated from like compounds, by learned potentials and a fit to DFT's volumes"}, "values": {"electron_mass_mₑ": 0.39, "electron_masses_by_direction_mₑ": {"in the ab plane": 0.38, "along c": 0.41}, "electron_density_of_states_mass_mₑ": 0.38, "effective_density_of_conduction_states_at_300_K_per_cm3": 5.9e+18, "conduction_bottom_at": "Γ", "distance_to_the_next_conduction_band_eV": 0.98, "hole_mass_mₑ": 2.0, "hole_masses_by_direction_mₑ": {"in the ab plane": 1.3, "along c": "over 50"}, "hole_density_of_states_mass_mₑ": 6.2, "effective_density_of_valence_states_at_300_K_per_cm3": 3.9e+20, "valence_top_at": "zone-boundary point k = (0.5, 0.5, 0)", "distance_to_the_next_valence_band_eV": 0.0}, "ground_state": {"method": "r²SCAN", "program": "dft", "energy_above_hull_meV_per_atom": 17, "magnetic_order": "none"}, "notes_on_the_results": {"notes": ["Holes, whose edge lies at the zone-boundary point k = (0.5, 0.5, 0): 1.34 mₑ in the ab plane and over 1100 along c, with a harmonic mean of 2.00. Their density-of-states mass, with all bands and valleys, is 6.22 mₑ. Two bands meet at the edge, to within 5 meV."]}, "run_times": {"this_property": ["r²SCAN single point with band energies, 2 runs (10 atoms, 49 k-points): 8 s (bands at 1 k-point) and 17 s (bands at 35 k-points) on 4 vCPUs (Intel Xeon).", "r²SCAN single point with band energies, 5 runs (10 atoms, 49 k-points): from 10 s (bands at 135 k-points) to 26 s (bands at 244 k-points) on 16 vCPUs (Intel Xeon), summing to 1.7 min.", "BoltzTraP2, band interpolation and Boltzmann transport (10 atoms, 8 bands, 555 irreducible k-points): 15 s on 4 vCPUs (Intel Xeon).", "Together these used 29 vCPU-minutes."]}}